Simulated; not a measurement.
{"material": "I4₁/amd Sn(100) on F-43m InP(110)", "family": "metals on semiconductors and insulators", "design": {"substrate": "InP", "film": "Sn", "fit": 1}, "method": "One abrupt interface between two stoichiometric slabs in vacuum, at 0 K, with the film strained to the substrate. Indices are on the axes of each space group's standard setting. Each crystal was relaxed beforehand in r²SCAN+rVV10 in VASP. The learned potential PET-MAD ranked its faces and endings, and with D3 chose the arrangement, and but for magnetic metals and some other magnets set the film's thinning and inner displacements and each slab's far face, which DFT holds as they are. r²SCAN+rVV10 in our DFT code (PAW, 480 eV, dipole correction) relaxed up to 6 Å on each side of the interface, and the same atoms of each slab alone, for up to three pairs of endings. The values are those of the pair with the highest work of separation less the cost of its two cuts, which is the potential's less what the bare slabs gain in DFT. Band edges are those of the unstrained bulk crystals in HSE06, plus any spin–orbit shift from r²SCAN in VASP, lined up by the atoms' potentials in each slab's middle, and followed to the interface along any field there.", "check_against_measurements": {"summary": "The barriers were compared with published measurements on 249 pairs, whatever face was measured and with a pair's two barriers related by its measured gap, and were 0.45 eV off for electrons and 0.53 for holes (root mean square), with the largest misses on wide gaps. Their differences between two substrates under one metal beat predicting none, though for electrons only narrowly without the gaps of over 5 eV, but those between two metals on one substrate didn't: they were 0.44 eV off against 0.38, though 70% of those measured at 0.2 eV or more had the right sign. The works were compared with those of 62 pairs, mostly from liquid drops on ceramics or glass and then raised by 28% (the median by which the solid metals' calculated surface energies exceed their liquids' measured surface tensions), and were 0.76 J/m² too high on average, most of all on nitrides, SiC and diamond, and their differences were worse than predicting none (1.04 against 0.54 J/m²). The dipole is unchecked. Where two metals' barriers were calculated to differ by 0.65 eV or more, the measured difference was typically a third of that, so a ranking of metals is the calculation's, and may not hold in real contacts. The 25 electron barriers that were calculated at 0.6 eV or less, with 1.5 eV or more for holes, were 0.5 eV too low on average. About a fifth of the library was added after this comparison: most of its magnets, ordered alloys and semimetals, every crystal of over 24 atoms, and those with Pr, Nd or a noble gas. Eleven electron barriers with those metals, seven of them Cr's, were then 0.77 eV off, or 0.43 without Cr on BN, which was 2.2 eV too low. Three more were stopped unfinished.", "properties": {"electron barrier": {"bar": "missed, with an error in a change of substrate of 0.63 eV, against a bar of 0.40 and 1.31 for predicting no change", "least_change_taken_as_resolved": "0.65 eV"}, "hole barrier": {"bar": "missed, with an error in a change of substrate of 0.80 eV, against a bar of 0.40 and 1.71 for predicting no change", "least_change_taken_as_resolved": "0.8 eV"}}, "failed": {"a barrier's change between two metals on one substrate": "an error of 0.44 eV, against a bar of 0.40 and 0.38 for predicting no change", "work of separation": "an error in a change of 1.04 J/m², against a bar of 0.45 and 0.54 for predicting no change"}}, "known_limit": "Against measurements of liquid metals on crystals with a gap, this method's works of separation did worse than predicting no change. They are those of ideal, clean faces, and can be many times the measured ones, above all on diamond, SiC and nitrides. Our DFT code often warns that a k-mesh, which is shifted off Γ, lacks the crystal's symmetry. For 107 bulk crystals with that warning, the HSE06 gaps were within 0.1 eV of VASP's. Its effect on the slabs is untested.", "warnings": ["Nothing tests how far the two crystals would react in time, or whether this interface could be grown. Other faces, endings or oxygen contents can give very different values."], "caution": "Some of these results are doubtful; see the notes after them.", "substrate": {"formula": "InP", "space_group": "F-43m", "lattice_lengths_A": [5.886, 5.886, 5.886], "face": "(110)", "cells_in_the_ending": 1, "outer_planes_before_relaxing": "InP, InP at 2.1 Å", "on_the_relaxed_bare_face": "each element's outermost atom lies at a depth of 0.0 Å for P and 0.7 Å for In", "hse06_gap_eV": 1.38, "r2scan_rvv10_gap_without_spin_orbit_coupling_eV": 1.06, "spin_orbit_coupling_included": true, "bare_ionisation_energy_eV": 5.61, "bare_electron_affinity_eV": 4.23}, "film": {"formula": "Sn", "space_group": "I4_1/amd", "lattice_lengths_A": [5.836, 5.836, 3.185], "face": "(100)", "cells_in_the_ending": 1, "outer_planes_before_relaxing": "Sn₂, Sn₂ at 2.9 Å", "note": "The lattice lengths are the unstrained crystal's, and the bare levels the strained film's.", "bare_work_function_eV": 4.05}, "fit": "4 cells of Sn(100) on 3 of InP(110), with [010] along [001], in 73.5 Å² and 98 atoms; the film is strained by +0.9% and −2.0% in the plane and +0.1% along its normal", "values": {"electron_barrier_eV": 0.44, "hole_barrier_eV": 0.94, "work_of_separation_J_per_m2": 0.79, "shortest_distance_across_A": 2.64, "interface_dipole_eV": -0.63}, "standard_errors": {}, "definitions": {"electron_barrier_eV": "The substrate's conduction edge less the Fermi level.", "hole_barrier_eV": "The Fermi level less the substrate's valence edge.", "work_of_separation_J_per_m2": "The energy to part the interface into two relaxed slabs, with the film still strained.", "shortest_distance_across_A": "The shortest distance between an atom of the substrate and one of the film.", "interface_dipole_eV": "How far joining raises the film's levels against the substrate's, from where a common vacuum level puts them."}, "search": ["the learned potential PET-MAD, with D3's dispersion, relaxed 32 placings, and has a work of separation of 0.82 J/m² for this one", "InP ends, before relaxing and in one cell of its face, in InP, InP at 2.1 Å", "Sn ends, before relaxing and in one cell of its face, in Sn₂, Sn₂ at 2.9 Å"], "other_endings": [], "bonding": "shortest distance across 2.64 Å (Sn–P, the film's atom first); contacts within 1.17 times their covalent radii and 0.7 Å of both atoms' shortest: Sn–P 4.1 per nm² at 2.64–2.73 Å, Sn–In 4.1 per nm² at 2.90–2.99 Å", "structure": {"cell_A": [[0.0, 5.886, 0.0], [-12.486, 0.0, 0.0], [0.0, 0.0, 46.08]], "symbols": "In P In P In P In P In P In P In P In P In P In P In P In P In P In P In P In P In P In P In P In P In P In P In P In P In P In P In P In P In P In P In P In P In P Sn Sn Sn Sn Sn Sn Sn Sn Sn Sn Sn Sn Sn Sn Sn Sn Sn Sn Sn Sn Sn Sn Sn Sn Sn Sn Sn Sn Sn Sn Sn Sn", "substrate_atoms": 66, "positions_from_the_learned_potential_A": [[-8.33, 5.47, 7.52], [-6.24, 4.23, 6.86], [-6.24, 2.93, 9.08], [-8.32, 1.47, 9.18], [-8.32, 5.87, 11.27], [-6.24, 4.38, 11.21], [-6.24, 2.94, 13.32], [-8.32, 1.47, 13.32], [-8.32, 0.0, 15.4], [-6.24, 4.41, 15.4], [-6.24, 2.94, 17.48], [-8.32, 1.47, 17.48], [-8.32, 0.0, 19.56], [-6.24, 4.41, 19.56], [-6.24, 2.94, 21.64], [-8.32, 1.47, 21.64], [-8.32, 0.02, 23.74], [-6.27, 4.4, 23.75], [-6.26, 2.96, 25.87], [-8.32, 1.44, 25.87], [-8.4, 5.82, 27.96], [-6.19, 4.47, 27.93], [-4.16, 5.47, 7.52], [-2.08, 4.23, 6.86], [-2.08, 2.93, 9.08], [-4.16, 1.47, 9.18], [-4.16, 5.87, 11.27], [-2.08, 4.38, 11.21], [-2.08, 2.94, 13.32], [-4.16, 1.47, 13.32], [-4.16, 0.0, 15.4], [-2.08, 4.41, 15.4], [-2.08, 2.94, 17.48], [-4.16, 1.47, 17.48], [-4.16, 0.0, 19.56], [-2.08, 4.41, 19.56], [-2.08, 2.94, 21.64], [-4.16, 1.47, 21.64], [-4.19, 5.88, 23.71], [-2.09, 4.43, 23.7], [-2.08, 2.92, 25.75], [-4.18, 1.52, 25.75], [-4.1, 0.08, 27.81], [-2.08, 4.37, 27.82], [-0.0, 5.47, 7.52], [-10.41, 4.23, 6.86], [-10.4, 2.93, 9.08], [-12.48, 1.47, 9.18], [-12.48, 5.87, 11.27], [-10.4, 4.38, 11.21], [-10.41, 2.94, 13.32], [0.0, 1.47, 13.32], [0.0, 0.0, 15.4], [-10.41, 4.41, 15.4], [-10.41, 2.94, 17.48], [0.0, 1.47, 17.48], [0.0, 0.0, 19.56], [-10.41, 4.41, 19.56], [-10.41, 2.94, 21.64], [0.0, 1.47, 21.64], [-12.47, 5.85, 23.67], [-10.38, 4.4, 23.74], [-10.4, 2.9, 25.81], [-0.01, 1.48, 25.7], [-0.02, 5.88, 27.72], [-10.49, 4.31, 27.91], [-0.67, 0.93, 39.21], [-10.18, 3.87, 39.22], [-11.43, 3.87, 36.44], [-11.86, 0.92, 36.44], [-0.55, 0.93, 33.29], [-10.43, 3.85, 33.54], [-11.44, 3.84, 30.4], [-12.14, 0.96, 30.44], [-3.8, 0.93, 39.21], [-0.82, 3.87, 39.22], [-2.07, 3.87, 36.44], [-2.49, 0.92, 36.44], [-3.69, 0.95, 33.25], [-1.02, 3.88, 33.51], [-2.27, 3.84, 30.4], [-2.84, 0.95, 30.4], [-6.92, 0.93, 39.21], [-3.94, 3.87, 39.22], [-5.19, 3.87, 36.44], [-5.62, 0.92, 36.44], [-6.84, 0.93, 33.65], [-4.1, 3.89, 33.59], [-5.47, 3.8, 30.39], [-5.92, 0.89, 30.82], [-10.04, 0.93, 39.21], [-7.06, 3.87, 39.22], [-8.31, 3.87, 36.44], [-8.74, 0.92, 36.44], [-9.93, 0.91, 33.52], [-7.15, 3.87, 33.69], [-8.47, 3.91, 31.08], [-9.02, 1.02, 30.58]], "relaxed_positions_A": [[-8.33, 5.47, 7.52], [-6.24, 4.23, 6.86], [-6.24, 2.93, 9.08], [-8.32, 1.47, 9.18], [-8.32, 5.87, 11.27], [-6.24, 4.38, 11.21], [-6.24, 2.94, 13.32], [-8.32, 1.47, 13.32], [-8.32, 0.0, 15.4], [-6.24, 4.41, 15.4], [-6.24, 2.94, 17.48], [-8.32, 1.47, 17.48], [-8.32, 0.0, 19.56], [-6.24, 4.41, 19.56], [-6.24, 2.94, 21.64], [-8.32, 1.47, 21.64], [-8.32, 0.02, 23.74], [-6.27, 4.4, 23.75], [-6.26, 2.98, 25.89], [-8.32, 1.45, 25.87], [-8.42, 5.84, 27.96], [-6.19, 4.48, 27.96], [-4.16, 5.47, 7.52], [-2.08, 4.23, 6.86], [-2.08, 2.93, 9.08], [-4.16, 1.47, 9.18], [-4.16, 5.87, 11.27], [-2.08, 4.38, 11.21], [-2.08, 2.94, 13.32], [-4.16, 1.47, 13.32], [-4.16, 0.0, 15.4], [-2.08, 4.41, 15.4], [-2.08, 2.94, 17.48], [-4.16, 1.47, 17.48], [-4.16, 0.0, 19.56], [-2.08, 4.41, 19.56], [-2.08, 2.94, 21.64], [-4.16, 1.47, 21.64], [-4.19, 5.88, 23.71], [-2.09, 4.43, 23.7], [-2.08, 2.93, 25.75], [-4.18, 1.52, 25.75], [-4.08, 0.08, 27.81], [-2.08, 4.36, 27.83], [-0.0, 5.47, 7.52], [-10.41, 4.23, 6.86], [-10.4, 2.93, 9.08], [-12.48, 1.47, 9.18], [-12.48, 5.87, 11.27], [-10.4, 4.38, 11.21], [-10.41, 2.94, 13.32], [0.0, 1.47, 13.32], [0.0, 0.0, 15.4], [-10.41, 4.41, 15.4], [-10.41, 2.94, 17.48], [0.0, 1.47, 17.48], [0.0, 0.0, 19.56], [-10.41, 4.41, 19.56], [-10.41, 2.94, 21.64], [0.0, 1.47, 21.64], [-12.47, 5.85, 23.68], [-10.38, 4.4, 23.74], [-10.4, 2.91, 25.82], [-0.01, 1.48, 25.71], [-0.02, 5.86, 27.71], [-10.49, 4.29, 27.95], [-0.71, 0.93, 39.22], [-10.22, 3.87, 39.24], [-11.47, 3.87, 36.46], [-11.9, 0.93, 36.46], [-0.56, 0.94, 33.27], [-10.37, 3.85, 33.5], [-11.54, 3.84, 30.43], [-12.11, 0.95, 30.45], [-3.84, 0.93, 39.22], [-0.86, 3.87, 39.24], [-2.11, 3.87, 36.46], [-2.53, 0.93, 36.46], [-3.72, 0.96, 33.22], [-0.98, 3.88, 33.5], [-2.32, 3.86, 30.41], [-2.81, 0.95, 30.37], [-6.96, 0.93, 39.22], [-3.98, 3.87, 39.24], [-5.23, 3.87, 36.46], [-5.66, 0.93, 36.46], [-6.86, 0.93, 33.66], [-4.07, 3.9, 33.64], [-5.48, 3.79, 30.42], [-5.9, 0.88, 30.84], [-10.08, 0.93, 39.22], [-7.1, 3.87, 39.24], [-8.35, 3.87, 36.46], [-8.78, 0.93, 36.46], [-9.95, 0.91, 33.54], [-7.12, 3.88, 33.68], [-8.49, 3.88, 31.07], [-9.01, 1.0, 30.59]], "largest_force_eV_per_A": 0.044}, "notes_on_the_results": {"warnings": ["In the joined cell, through much of the slab of Sn, some distances between neighbours have changed by about 0.3 Å beyond any strain, so it may no longer have the structure that is named."]}, "run_times": ["structure search with the learned potential PET-MAD and D3 (98 atoms): 156 s on 16 vCPUs (AMD EPYC).", "r²SCAN+rVV10 potentials and edges of a bulk crystal in our DFT code (2 atoms): 13 s on 16 vCPUs (Intel Xeon).", "HSE06 band edges of a bulk crystal in our DFT code (2 atoms): 19 s on 16 vCPUs (Intel Xeon).", "r²SCAN+rVV10 relaxation of a slab in our DFT code, 3 runs (32 to 98 atoms): 27 to 143 s each on 16 vCPUs (AMD EPYC).", "r²SCAN+rVV10 single point of a slab in our DFT code, 3 runs (32 to 98 atoms): 75 to 292 s each on 16 vCPUs (Intel Xeon)."]}